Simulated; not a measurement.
{"material": "Fdd2 Ag₂O₃(110) on Fm-3m GeTe(111)", "family": "junctions of semiconductors and insulators", "design": {"substrate": "GeTe Fm-3m", "film": "Ag2O3", "fit": 1}, "method": "One abrupt interface between two stoichiometric slabs in vacuum, at 0 K, with the film strained to the substrate. Indices are on the axes of each space group's standard setting. Each crystal was relaxed beforehand in r²SCAN+rVV10 in VASP. The learned potential PET-MAD ranked its faces and endings, and with D3 chose the arrangement, and but for magnetic metals and some other magnets set the film's thinning and inner displacements and each slab's far face, which DFT holds as they are. r²SCAN+rVV10 in our DFT code (PAW, 480 eV, dipole correction) relaxed up to 6 Å on each side of the interface, and the same atoms of each slab alone, for up to three pairs of endings. The values are those of the pair with the highest work of separation less the cost of its two cuts, which is the potential's less what the bare slabs gain in DFT. Band edges are those of the unstrained bulk crystals in HSE06, plus any spin–orbit shift from r²SCAN in VASP, lined up by the atoms' potentials in each slab's middle, and followed to the interface along any field there.", "check_against_measurements": {"summary": "The valence offsets were compared with published measurements on 103 pairs, whatever face was measured, and the conduction offsets on 40, many of them derived from measured gaps. They were 0.91 and 0.93 eV off (root mean square). Half of the valence offsets were within 0.38 eV, but 19 missed by over 1 eV, and the worst by 3.9 eV. Sorted afterwards, those with a face that is said to be made neutral by a partly filled plane, or with a warning of a field, did no better than predicting no change, and those with a gap of over 6 eV were about 1.2 eV off. The work and the dipole are unchecked. About a fifth of the library was added after this comparison: most of its magnets, ordered alloys and semimetals, every crystal of over 24 atoms, and those with Pr, Nd or a noble gas.", "properties": {"valence offset": {"bar": "missed, with a mean error in a change of 0.92 eV, against a bar of 0.35 and 1.76 for predicting no change", "least_change_taken_as_resolved": "0.95 eV"}, "conduction offset": {"bar": "missed, with a mean error in a change of 0.70 eV, against a bar of 0.35 and 1.42 for predicting no change", "least_change_taken_as_resolved": "0.95 eV"}}}, "known_limit": "Our DFT code often warns that a k-mesh, which is shifted off Γ, lacks the crystal's symmetry. For 107 bulk crystals with that warning, the HSE06 gaps were within 0.1 eV of VASP's. Its effect on the slabs is untested.", "warnings": ["Spin–orbit coupling may close or invert GeTe's gap, which these edges don't allow for, so they may be out by a few tenths of an eV.", "Nothing tests how far the two crystals would react in time, or whether this interface could be grown. Other faces, endings or oxygen contents can give very different values."], "caution": "Some of these results are doubtful; see the notes after them.", "substrate": {"formula": "GeTe", "space_group": "Fm-3m", "lattice_lengths_A": [5.945, 5.945, 5.945], "face": "(111)", "cells_in_the_ending": 2, "outer_planes_before_relaxing": "Ge, Te₂ at 1.7 Å", "on_the_relaxed_bare_face": "each element's outermost atom lies at a depth of 0.0 Å for Ge and 1.3 Å for Te", "hse06_gap_eV": 0.28, "r2scan_rvv10_gap_without_spin_orbit_coupling_eV": 0.12, "spin_orbit_coupling_included": true, "bare_ionisation_energy_eV": 4.45, "bare_electron_affinity_eV": 4.17}, "film": {"formula": "Ag2O3", "space_group": "Fdd2", "lattice_lengths_A": [10.478, 12.9, 3.621], "face": "(110)", "cells_in_the_ending": 1, "outer_planes_before_relaxing": "O, Ag at 0.7 Å, AgO₂ at 1.4 Å, AgO₂ at 2.7 Å (the cut goes through a plane of O₂, and leaves it partly filled, with O)", "on_the_relaxed_bare_face": "each element's outermost atom lies at a depth of 0.0 Å for O and 0.8 Å for Ag", "note": "The lattice lengths are the unstrained crystal's, and the bare levels the strained film's.", "hse06_gap_eV": 1.7, "r2scan_rvv10_gap_without_spin_orbit_coupling_eV": 0.71, "spin_orbit_coupling_included": true, "bare_ionisation_energy_eV": 7.99, "bare_electron_affinity_eV": 6.29}, "fit": "2 cells of Ag₂O₃(110) on 4 of GeTe(111), with [001] along [1-21], in 61.2 Å² and 176 atoms; the film is strained by +1.2% and +0.5% in the plane and −0.9% along its normal", "values": {"valence_offset_eV": -1.88, "conduction_offset_eV": -0.46, "work_of_separation_J_per_m2": 3.16, "shortest_distance_across_A": 1.73, "interface_dipole_eV": 1.66, "alignment": "a broken gap (type III), with the lower conduction edge in Ag₂O₃ and the higher valence edge in GeTe"}, "standard_errors": {"valence_offset_eV": 0.2, "conduction_offset_eV": 0.2, "interface_dipole_eV": 0.2}, "definitions": {"valence_offset_eV": "The film's valence edge less the substrate's.", "conduction_offset_eV": "The film's conduction edge less the substrate's.", "work_of_separation_J_per_m2": "The energy to part the interface into two relaxed slabs, with the film still strained.", "shortest_distance_across_A": "The shortest distance between an atom of the substrate and one of the film.", "interface_dipole_eV": "How far joining raises the film's levels against the substrate's, from where a common vacuum level puts them.", "standard_errors": "Rough allowances for tied endings, a field in a slab, charge in r²SCAN's bands or a semimetal's gap on the k-mesh. They aren't statistical, and leave out the method's own error."}, "search": ["the learned potential PET-MAD, with D3's dispersion, relaxed 32 placings, and has a work of separation of 3.44 J/m² for this one", "GeTe(111) is made neutral by a partly filled outer plane, and ends, before relaxing and in 2 cells of its face, in Ge, Te₂ at 1.7 Å", "Ag₂O₃ ends, before relaxing and in one cell of its face, in O, Ag at 0.7 Å, AgO₂ at 1.4 Å, AgO₂ at 2.7 Å (the cut goes through a plane of O₂, and leaves it partly filled, with O)"], "other_endings": [], "bonding": "shortest distance across 1.73 Å (O–Ge, the film's atom first); contacts within 1.17 times their covalent radii and 0.7 Å of both atoms' shortest: O–Ge 9.8 per nm² at 1.73–1.85 Å, Ag–Te 3.3 per nm² at 2.74–2.91 Å", "structure": {"cell_A": [[0.0, 7.281, 0.0], [-8.407, 0.0, 0.0], [0.0, 0.0, 64.0]], "symbols": "Ge Te Te Ge Ge Te Te Ge Ge Te Te Ge Ge Te Te Ge Ge Te Te Ge Ge Te Te Ge Ge Te Te Ge Ge Te Te Ge Ge Te Te Ge Ge Te Te Ge Ge Te Te Ge Ge Te Te Ge Ge Te Te Ge Ge Te Te Ge O Ag O Ag O O Ag O Ag O O Ag O Ag O O Ag O Ag O O Ag O Ag O O Ag O Ag O O Ag O Ag O O Ag O Ag O O Ag O Ag O O Ag O Ag O O Ag O Ag O O Ag O Ag O O Ag O Ag O O Ag O Ag O O Ag O Ag O O Ag O Ag O O Ag O Ag O O Ag O Ag O O Ag O Ag O O Ag O Ag O O Ag O Ag O O Ag O Ag O O Ag O Ag O O Ag O Ag O", "substrate_atoms": 56, "positions_from_the_learned_potential_A": [[-2.09, 6.06, 7.7], [-4.19, 4.82, 9.07], [-2.1, 1.15, 9.09], [-4.2, 0.04, 10.62], [-2.1, 3.71, 11.14], [-2.1, 6.01, 12.69], [-4.2, 2.41, 12.6], [-2.1, 1.21, 14.37], [-0.0, 4.85, 14.37], [-4.2, 7.28, 16.09], [-2.1, 3.64, 16.09], [-4.2, 2.43, 17.8], [-2.1, 6.07, 17.8], [-2.1, 1.21, 19.52], [-0.0, 4.85, 19.52], [-2.1, 3.64, 21.24], [-4.2, 7.28, 21.24], [-4.2, 2.43, 22.95], [-2.1, 6.07, 22.95], [-4.2, 4.85, 24.67], [-2.1, 1.21, 24.67], [-2.09, 3.61, 26.21], [-4.2, 7.26, 26.24], [-2.06, 6.29, 28.19], [-4.17, 2.25, 28.28], [-4.21, 4.9, 29.34], [-2.15, 1.16, 29.91], [-0.43, 4.98, 32.21], [-6.29, 6.06, 7.7], [-8.39, 4.82, 9.07], [-6.3, 1.15, 9.09], [-8.4, 0.04, 10.62], [-6.3, 3.71, 11.14], [-6.3, 6.01, 12.69], [-8.4, 2.41, 12.6], [-6.31, 1.21, 14.37], [-4.2, 4.85, 14.37], [0.0, 7.28, 16.09], [-6.31, 3.64, 16.09], [0.0, 2.43, 17.8], [-6.31, 6.07, 17.8], [-6.31, 1.21, 19.52], [-4.2, 4.85, 19.52], [-6.31, 3.64, 21.24], [0.0, 7.28, 21.24], [0.0, 2.43, 22.95], [-6.31, 6.07, 22.95], [0.0, 4.85, 24.67], [-6.31, 1.21, 24.67], [-6.3, 3.69, 26.24], [-0.01, 7.28, 26.21], [-6.4, 6.22, 28.15], [-0.09, 2.26, 28.39], [-0.06, 4.85, 29.59], [-6.27, 1.24, 29.97], [-3.51, 4.48, 31.78], [-4.14, 5.39, 56.3], [-4.31, 3.59, 55.61], [-1.81, 3.49, 54.96], [-8.19, 3.74, 54.69], [-6.22, 4.31, 54.76], [-4.23, 2.57, 53.68], [-2.28, 2.1, 53.61], [-0.29, 5.43, 53.47], [-5.52, 4.83, 52.95], [-6.91, 3.63, 52.22], [-2.64, 4.46, 52.14], [-8.24, 4.92, 51.54], [-5.04, 5.38, 51.02], [-3.07, 2.14, 50.75], [-1.1, 2.66, 50.73], [-7.6, 4.48, 49.66], [-5.61, 3.98, 49.62], [-3.64, 3.58, 49.41], [-0.42, 3.05, 48.87], [-1.79, 5.47, 48.17], [-5.99, 2.7, 48.18], [-3.16, 3.09, 47.5], [-8.39, 3.58, 46.96], [-6.41, 3.96, 46.73], [-4.44, 4.48, 46.7], [-2.53, 2.66, 45.63], [-0.54, 2.16, 45.6], [-6.99, 5.4, 45.38], [-3.76, 4.87, 44.84], [-5.14, 3.65, 44.14], [-0.92, 4.52, 44.15], [-6.5, 4.91, 43.47], [-3.32, 5.4, 42.94], [-1.34, 2.14, 42.7], [-7.78, 2.66, 42.67], [-5.88, 4.48, 41.6], [-3.88, 3.98, 41.57], [-1.92, 3.58, 41.35], [-7.1, 3.05, 40.81], [-0.07, 5.47, 40.12], [-4.27, 2.7, 40.12], [-1.44, 3.09, 39.44], [-6.67, 3.58, 38.91], [-4.69, 3.96, 38.67], [-2.72, 4.48, 38.64], [-0.8, 2.64, 37.59], [-7.22, 2.16, 37.55], [-5.22, 5.36, 37.29], [-2.04, 4.84, 36.76], [-3.38, 3.6, 35.9], [-7.65, 4.47, 36.23], [-4.88, 4.83, 35.28], [-1.47, 5.27, 34.86], [-7.99, 2.25, 34.64], [-6.01, 2.64, 34.52], [-4.8, 4.75, 32.9], [-2.84, 2.89, 33.92], [-8.33, 3.46, 32.86], [-6.02, 2.69, 32.29], [-2.78, 2.92, 31.73], [-4.14, 1.75, 56.3], [-4.31, 7.23, 55.61], [-1.81, 7.13, 54.96], [-8.19, 0.1, 54.69], [-6.22, 0.67, 54.76], [-4.23, 6.21, 53.68], [-2.28, 5.74, 53.61], [-0.29, 1.79, 53.47], [-5.52, 1.19, 52.95], [-6.91, 7.27, 52.22], [-2.64, 0.82, 52.14], [-8.24, 1.28, 51.54], [-5.04, 1.74, 51.02], [-3.07, 5.78, 50.75], [-1.1, 6.3, 50.73], [-7.6, 0.84, 49.66], [-5.61, 0.34, 49.62], [-3.64, 7.22, 49.41], [-0.42, 6.69, 48.87], [-1.79, 1.83, 48.17], [-5.99, 6.34, 48.18], [-3.16, 6.73, 47.5], [-8.39, 7.22, 46.96], [-6.41, 0.32, 46.73], [-4.44, 0.84, 46.7], [-2.53, 6.3, 45.63], [-0.54, 5.8, 45.6], [-6.99, 1.76, 45.38], [-3.76, 1.23, 44.84], [-5.14, 0.01, 44.14], [-0.92, 0.88, 44.15], [-6.5, 1.27, 43.47], [-3.32, 1.76, 42.94], [-1.34, 5.78, 42.7], [-7.78, 6.3, 42.67], [-5.88, 0.84, 41.6], [-3.88, 0.34, 41.57], [-1.92, 7.22, 41.35], [-7.1, 6.69, 40.81], [-0.07, 1.83, 40.12], [-4.27, 6.34, 40.12], [-1.44, 6.73, 39.44], [-6.67, 7.22, 38.91], [-4.69, 0.32, 38.67], [-2.72, 0.84, 38.64], [-0.8, 6.26, 37.59], [-7.21, 5.76, 37.62], [-5.25, 1.73, 37.28], [-1.99, 1.22, 36.78], [-3.37, 7.27, 35.97], [-7.63, 0.94, 36.06], [-4.85, 1.22, 35.35], [-1.43, 1.58, 34.88], [-7.94, 5.78, 34.78], [-6.06, 6.31, 34.71], [-4.16, 0.77, 33.48], [-2.71, 6.69, 34.04], [-8.07, 6.45, 32.78], [-5.9, 7.1, 32.53], [-2.15, 5.62, 32.18]], "relaxed_positions_A": [[-2.09, 6.06, 7.7], [-4.19, 4.82, 9.07], [-2.1, 1.15, 9.09], [-4.2, 0.04, 10.62], [-2.1, 3.71, 11.14], [-2.1, 6.01, 12.69], [-4.2, 2.41, 12.6], [-2.1, 1.21, 14.37], [0.0, 4.85, 14.37], [-4.2, 7.28, 16.09], [-2.1, 3.64, 16.09], [-4.2, 2.43, 17.8], [-2.1, 6.07, 17.8], [-2.1, 1.21, 19.52], [0.0, 4.85, 19.52], [-2.1, 3.64, 21.24], [-4.2, 7.28, 21.24], [-4.2, 2.43, 22.95], [-2.1, 6.07, 22.95], [-4.2, 4.85, 24.67], [-2.1, 1.21, 24.67], [-2.07, 3.6, 26.28], [-4.21, 7.26, 26.29], [-2.07, 6.26, 28.17], [-4.16, 2.22, 28.31], [-4.23, 4.88, 29.34], [-2.15, 1.12, 29.9], [-0.46, 4.96, 32.18], [-6.29, 6.06, 7.7], [-8.39, 4.82, 9.07], [-6.3, 1.15, 9.09], [-8.4, 0.04, 10.62], [-6.3, 3.71, 11.14], [-6.3, 6.01, 12.69], [-8.4, 2.41, 12.6], [-6.31, 1.21, 14.37], [-4.2, 4.85, 14.37], [0.0, 7.28, 16.09], [-6.31, 3.64, 16.09], [0.0, 2.43, 17.8], [-6.31, 6.07, 17.8], [-6.31, 1.21, 19.52], [-4.2, 4.85, 19.52], [-6.31, 3.64, 21.24], [0.0, 7.28, 21.24], [0.0, 2.43, 22.95], [-6.31, 6.07, 22.95], [0.0, 4.85, 24.67], [-6.31, 1.21, 24.67], [-6.3, 3.68, 26.29], [-0.01, 7.29, 26.27], [-6.39, 6.23, 28.06], [-0.12, 2.25, 28.38], [-0.03, 4.81, 29.58], [-6.26, 1.24, 29.96], [-3.51, 4.49, 31.77], [-4.13, 5.38, 56.28], [-4.29, 3.58, 55.58], [-1.79, 3.48, 54.93], [-8.18, 3.73, 54.66], [-6.2, 4.3, 54.73], [-4.21, 2.56, 53.66], [-2.27, 2.1, 53.58], [-0.27, 5.42, 53.44], [-5.5, 4.83, 52.92], [-6.89, 3.63, 52.19], [-2.62, 4.45, 52.12], [-8.22, 4.91, 51.51], [-5.02, 5.37, 50.99], [-3.05, 2.13, 50.73], [-1.08, 2.65, 50.7], [-7.58, 4.47, 49.63], [-5.59, 3.98, 49.6], [-3.62, 3.57, 49.38], [-0.4, 3.04, 48.84], [-1.77, 5.46, 48.14], [-5.97, 2.7, 48.15], [-3.14, 3.08, 47.47], [-8.37, 3.57, 46.94], [-6.39, 3.95, 46.7], [-4.42, 4.47, 46.67], [-2.51, 2.65, 45.6], [-0.52, 2.16, 45.57], [-6.97, 5.39, 45.35], [-3.74, 4.86, 44.82], [-5.12, 3.64, 44.12], [-0.91, 4.52, 44.13], [-6.48, 4.9, 43.44], [-3.31, 5.39, 42.91], [-1.33, 2.13, 42.67], [-7.76, 2.65, 42.64], [-5.86, 4.47, 41.58], [-3.87, 3.98, 41.54], [-1.9, 3.57, 41.32], [-7.09, 3.04, 40.79], [-0.05, 5.46, 40.09], [-4.25, 2.7, 40.1], [-1.42, 3.08, 39.42], [-6.65, 3.57, 38.88], [-4.67, 3.95, 38.64], [-2.7, 4.47, 38.62], [-0.78, 2.63, 37.56], [-7.19, 2.16, 37.51], [-5.2, 5.34, 37.25], [-2.05, 4.86, 36.74], [-3.38, 3.63, 35.86], [-7.67, 4.49, 36.21], [-4.88, 4.84, 35.25], [-1.49, 5.26, 34.81], [-7.98, 2.22, 34.6], [-6.02, 2.64, 34.5], [-4.83, 4.76, 32.87], [-2.84, 2.9, 33.91], [-8.29, 3.47, 32.85], [-5.99, 2.68, 32.28], [-2.69, 2.97, 31.73], [-4.13, 1.74, 56.28], [-4.29, 7.22, 55.58], [-1.79, 7.12, 54.93], [-8.18, 0.09, 54.66], [-6.2, 0.66, 54.73], [-4.21, 6.2, 53.66], [-2.27, 5.74, 53.58], [-0.27, 1.78, 53.44], [-5.5, 1.19, 52.92], [-6.89, 7.27, 52.19], [-2.62, 0.81, 52.12], [-8.22, 1.27, 51.51], [-5.02, 1.73, 50.99], [-3.05, 5.77, 50.73], [-1.08, 6.29, 50.7], [-7.58, 0.83, 49.63], [-5.59, 0.34, 49.6], [-3.62, 7.21, 49.38], [-0.4, 6.68, 48.84], [-1.77, 1.82, 48.14], [-5.97, 6.34, 48.15], [-3.14, 6.72, 47.47], [-8.37, 7.21, 46.94], [-6.39, 0.31, 46.7], [-4.42, 0.83, 46.67], [-2.51, 6.29, 45.6], [-0.52, 5.8, 45.57], [-6.97, 1.75, 45.35], [-3.74, 1.22, 44.82], [-5.12, -0.0, 44.12], [-0.91, 0.88, 44.13], [-6.48, 1.26, 43.44], [-3.31, 1.75, 42.91], [-1.33, 5.77, 42.67], [-7.76, 6.29, 42.64], [-5.86, 0.83, 41.58], [-3.87, 0.34, 41.54], [-1.9, 7.21, 41.32], [-7.09, 6.68, 40.79], [-0.05, 1.82, 40.09], [-4.25, 6.34, 40.1], [-1.42, 6.72, 39.42], [-6.65, 7.21, 38.88], [-4.67, 0.31, 38.64], [-2.7, 0.83, 38.62], [-0.78, 6.26, 37.57], [-7.19, 5.77, 37.58], [-5.23, 1.72, 37.26], [-1.99, 1.22, 36.75], [-3.35, 7.26, 35.93], [-7.6, 0.94, 36.04], [-4.84, 1.24, 35.33], [-1.42, 1.56, 34.85], [-7.96, 5.75, 34.73], [-6.09, 6.28, 34.67], [-4.17, 0.75, 33.46], [-2.7, 6.7, 34.03], [-8.09, 6.43, 32.75], [-5.91, 7.1, 32.48], [-2.17, 5.65, 32.17]], "largest_force_eV_per_A": 0.04}, "notes_on_the_results": {"warnings": ["The slab of GeTe carries a field, by which its levels are put 0.14 eV higher at the interface than in its middle. The values are less sure for that.", "GeTe's bare levels, and so the dipole, are those of its partly filled plane, and may be far from a real surface's. So may the line-up, where the crystals hardly bond.", "The slab of Ag₂O₃ carries a field, by which its levels are put 0.41 eV lower at the interface than in its middle. The values are less sure for that.", "Alone, the slab of Ag₂O₃ has states deep in its gap, as a face that isn't fully reconstructed does. Its bare levels, the dipole and the work may therefore be far from a real surface's, and so may the line-up where the crystals hardly bond.", "In r²SCAN's narrower gaps the two crystals' bands overlap, so charge that passes between them may make the offsets too small.", "The joined cell has rearranged, moving an atom of Ge in GeTe by 2.9 Å and an atom of Ag in Ag₂O₃ by 1.4 Å, and another search could end elsewhere.", "The crystals have begun to react or mix, and the values include that. These atoms have lost at least half of their shortest bonds to their own crystal, and are bonded to the other: 2 Ge of GeTe (from Te to O)."]}, "run_times": ["structure search with the learned potential PET-MAD and D3 (176 atoms): 422 s on 16 vCPUs (Intel Xeon).", "r²SCAN+rVV10 potentials and edges of a bulk crystal in our DFT code, 2 runs (2 to 10 atoms): 3 to 10 s each on 16 vCPUs (AMD EPYC, Intel Xeon).", "HSE06 band edges of a bulk crystal in our DFT code, 2 runs (2 to 10 atoms): 5 to 29 s each on 16 vCPUs (AMD EPYC, Intel Xeon).", "r²SCAN+rVV10 relaxation of a slab in our DFT code, 3 runs (56 to 176 atoms): 155 to 455 s each on 16 vCPUs (Intel Xeon).", "r²SCAN+rVV10 single point of a slab in our DFT code (176 atoms): 387 s on 60 vCPUs (Intel Xeon).", "r²SCAN+rVV10 single point of a slab in our DFT code, 2 runs (56 to 120 atoms): 100 to 353 s each on 16 vCPUs (Intel Xeon)."]}